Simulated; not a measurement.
{"material": "P6₃/mmc Ti₃AlC₂(0001) on Cc Cu₂GeSe₃(010)", "family": "metals on semiconductors and insulators", "design": {"substrate": "Cu2GeSe3", "film": "Ti3AlC2", "fit": 1}, "method": "One abrupt interface between two stoichiometric slabs in vacuum, at 0 K, with the film strained to the substrate. Indices are on the axes of each space group's standard setting. Each crystal was relaxed beforehand in r²SCAN+rVV10 in VASP. The learned potential PET-MAD ranked its faces and endings, and with D3 chose the arrangement, and but for magnetic metals and some other magnets set the film's thinning and inner displacements and each slab's far face, which DFT holds as they are. r²SCAN+rVV10 in our DFT code (PAW, 480 eV, dipole correction) relaxed up to 6 Å on each side of the interface, and the same atoms of each slab alone, for up to three pairs of endings. The values are those of the pair with the highest work of separation less the cost of its two cuts, which is the potential's less what the bare slabs gain in DFT. Band edges are those of the unstrained bulk crystals in HSE06, plus any spin–orbit shift from r²SCAN in VASP, lined up by the atoms' potentials in each slab's middle, and followed to the interface along any field there.", "check_against_measurements": {"summary": "The barriers were compared with published measurements on 249 pairs, whatever face was measured and with a pair's two barriers related by its measured gap, and were 0.45 eV off for electrons and 0.53 for holes (root mean square), with the largest misses on wide gaps. Their differences between two substrates under one metal beat predicting none, though for electrons only narrowly without the gaps of over 5 eV, but those between two metals on one substrate didn't: they were 0.44 eV off against 0.38, though 70% of those measured at 0.2 eV or more had the right sign. The works were compared with those of 62 pairs, mostly from liquid drops on ceramics or glass and then raised by 28% (the median by which the solid metals' calculated surface energies exceed their liquids' measured surface tensions), and were 0.76 J/m² too high on average, most of all on nitrides, SiC and diamond, and their differences were worse than predicting none (1.04 against 0.54 J/m²). The dipole is unchecked. Where two metals' barriers were calculated to differ by 0.65 eV or more, the measured difference was typically a third of that, so a ranking of metals is the calculation's, and may not hold in real contacts. The 25 electron barriers that were calculated at 0.6 eV or less, with 1.5 eV or more for holes, were 0.5 eV too low on average. About a fifth of the library was added after this comparison: most of its magnets, ordered alloys and semimetals, every crystal of over 24 atoms, and those with Pr, Nd or a noble gas. Eleven electron barriers with those metals, seven of them Cr's, were then 0.77 eV off, or 0.43 without Cr on BN, which was 2.2 eV too low. Three more were stopped unfinished.", "properties": {"electron barrier": {"bar": "missed, with an error in a change of substrate of 0.63 eV, against a bar of 0.40 and 1.31 for predicting no change", "least_change_taken_as_resolved": "0.65 eV"}, "hole barrier": {"bar": "missed, with an error in a change of substrate of 0.80 eV, against a bar of 0.40 and 1.71 for predicting no change", "least_change_taken_as_resolved": "0.8 eV"}}, "failed": {"a barrier's change between two metals on one substrate": "an error of 0.44 eV, against a bar of 0.40 and 0.38 for predicting no change", "work of separation": "an error in a change of 1.04 J/m², against a bar of 0.45 and 0.54 for predicting no change"}}, "known_limit": "Against measurements of liquid metals on crystals with a gap, this method's works of separation did worse than predicting no change. They are those of ideal, clean faces, and can be many times the measured ones, above all on diamond, SiC and nitrides. Our DFT code often warns that a k-mesh, which is shifted off Γ, lacks the crystal's symmetry. For 107 bulk crystals with that warning, the HSE06 gaps were within 0.1 eV of VASP's. Its effect on the slabs is untested.", "warnings": ["Nothing tests how far the two crystals would react in time, or whether this interface could be grown. Other faces, endings or oxygen contents can give very different values."], "caution": "Some of these results are doubtful; see the notes after them.", "substrate": {"formula": "Cu2GeSe3", "space_group": "Cc", "lattice_lengths_A": [6.754, 11.783, 6.797], "face": "(010)", "cells_in_the_ending": 1, "outer_planes_before_relaxing": "CuGeSe₂, Cu₂Se₂ at 1.9 Å", "on_the_relaxed_bare_face": "each element's outermost atom lies at a depth of 0.0 Å for Se, 0.8 Å for Ge and 0.8 Å for Cu", "hse06_gap_eV": 0.48, "r2scan_rvv10_gap_without_spin_orbit_coupling_eV": 0.08, "spin_orbit_coupling_included": true, "bare_ionisation_energy_eV": 5.32, "bare_electron_affinity_eV": 4.84}, "film": {"formula": "Ti3AlC2", "space_group": "P6_3/mmc", "lattice_lengths_A": [3.067, 3.067, 18.604], "face": "(0001)", "cells_in_the_ending": 1, "outer_planes_before_relaxing": "Ti, C at 1.1 Å, Ti at 2.4 Å", "on_the_relaxed_bare_face": "each element's outermost atom lies at a depth of 0.0 Å for Ti, 1.1 Å for C and 7.1 Å for Al", "note": "The lattice lengths are the unstrained crystal's, and the bare levels the strained film's.", "bare_work_function_eV": 4.85}, "fit": "11 cells of Ti₃AlC₂(0001) on 2 of Cu₂GeSe₃(010), with [14-50] along [101], in 86.7 Å² and 228 atoms; the film is strained by +1.1% and −4.3% in the plane and +1.1% along its normal", "values": {"electron_barrier_eV": -0.17, "hole_barrier_eV": 0.65, "work_of_separation_J_per_m2": 3.41, "shortest_distance_across_A": 2.48, "interface_dipole_eV": 0.18}, "standard_errors": {"electron_barrier_eV": 0.2, "hole_barrier_eV": 0.2, "interface_dipole_eV": 0.2}, "definitions": {"electron_barrier_eV": "The substrate's conduction edge less the Fermi level.", "hole_barrier_eV": "The Fermi level less the substrate's valence edge.", "work_of_separation_J_per_m2": "The energy to part the interface into two relaxed slabs, with the film still strained.", "shortest_distance_across_A": "The shortest distance between an atom of the substrate and one of the film.", "interface_dipole_eV": "How far joining raises the film's levels against the substrate's, from where a common vacuum level puts them.", "standard_errors": "Rough allowances for tied endings, a field in a slab, charge in r²SCAN's bands or a semimetal's gap on the k-mesh. They aren't statistical, and leave out the method's own error."}, "search": ["the learned potential PET-MAD, with D3's dispersion, relaxed 32 placings of 2 pairs of endings, and has a work of separation of 3.66 J/m² for this one", "Cu₂GeSe₃ ends, before relaxing and in one cell of its face, in CuGeSe₂, Cu₂Se₂ at 1.9 Å", "Ti₃AlC₂ ends, before relaxing and in one cell of its face, in Ti, C at 1.1 Å, Ti at 2.4 Å"], "other_endings": [], "bonding": "shortest distance across 2.48 Å (Ti–Se, the film's atom first); contacts within 1.17 times their covalent radii and 0.7 Å of both atoms' shortest: Ti–Se 13.8 per nm² at 2.48–2.79 Å, Ti–Ge 5.8 per nm² at 2.54–2.68 Å, Ti–Cu 6.9 per nm² at 2.65–2.87 Å", "structure": {"cell_A": [[-4.526, 6.421, 0.0], [-8.983, -6.421, 0.0], [0.0, 0.0, 53.76]], "symbols": "Se Se Cu Ge Cu Se Se Cu Ge Cu Se Se Se Se Cu Ge Cu Se Se Cu Ge Cu Se Se Se Se Cu Ge Cu Se Se Cu Ge Cu Se Se Se Se Cu Ge Cu Se Se Cu Ge Cu Se Se Se Se Cu Ge Cu Se Se Cu Ge Cu Se Se Se Se Cu Ge Cu Se Se Cu Ge Cu Se Se Se Se Cu Ge Cu Se Se Cu Ge Cu Se Se Se Se Cu Ge Cu Se Se Cu Ge Cu Se Se Al Ti C Ti C Ti Al Ti C Ti C Ti Al Ti C Ti C Ti Al Ti C Ti C Ti Al Ti C Ti C Ti Al Ti C Ti C Ti Al Ti C Ti C Ti Al Ti C Ti C Ti Al Ti C Ti C Ti Al Ti C Ti C Ti Al Ti C Ti C Ti Al Ti C Ti C Ti Al Ti C Ti C Ti Al Ti C Ti C Ti Al Ti C Ti C Ti Al Ti C Ti C Ti Al Ti C Ti C Ti Al Ti C Ti C Ti Al Ti C Ti C Ti Al Ti C Ti C Ti Al Ti C Ti C Ti Al Ti C Ti C Ti", "substrate_atoms": 96, "positions_from_the_learned_potential_A": [[-4.69, 3.98, 6.79], [-2.41, 0.84, 6.7], [-0.51, -0.23, 7.59], [-2.7, 3.0, 7.46], [-3.35, 0.12, 8.79], [-10.21, -2.31, 8.9], [-5.67, 0.87, 8.93], [-7.95, -3.13, 8.87], [-9.09, -6.27, 10.84], [-2.28, 3.2, 10.86], [-4.57, 4.08, 10.86], [-2.38, 0.82, 10.88], [-10.27, -2.38, 12.86], [-5.66, 0.86, 12.86], [-3.39, 0.0, 12.87], [-8.0, -3.07, 12.89], [-0.09, 0.03, 14.78], [-4.59, 4.08, 14.81], [-2.32, 0.86, 14.82], [-2.35, 3.24, 14.85], [-3.51, 0.14, 16.74], [-7.88, -3.21, 16.75], [-10.15, -2.35, 16.76], [-5.77, 0.83, 16.76], [-4.66, 4.04, 18.75], [-2.28, 0.86, 18.76], [-0.01, 0.0, 18.76], [-2.39, 3.35, 18.78], [-3.46, 0.03, 20.67], [-10.19, -2.35, 20.7], [-5.7, 0.86, 20.71], [-7.96, -3.18, 20.74], [-0.13, 0.14, 22.63], [-2.28, 3.21, 22.64], [-4.55, 4.07, 22.65], [-2.4, 0.83, 22.65], [-10.33, -2.47, 24.75], [-5.7, 0.87, 24.67], [-3.48, 0.04, 24.6], [-8.04, -3.08, 24.65], [-4.55, 6.16, 26.4], [-4.61, 3.82, 26.78], [-2.21, 0.72, 26.51], [-11.09, -3.28, 26.96], [-2.72, 1.4, 28.7], [-7.29, -3.38, 28.52], [-9.54, -2.22, 28.66], [-6.07, 0.79, 28.69], [-6.92, -2.44, 6.79], [-9.17, 0.84, 6.7], [-7.26, -0.23, 7.59], [-4.93, -3.42, 7.46], [-10.11, 0.12, 8.79], [-3.46, -2.31, 8.9], [-7.9, -5.55, 8.93], [-5.72, 3.29, 8.87], [-6.86, 0.15, 10.84], [-4.51, -3.22, 10.86], [-6.8, -2.35, 10.86], [-9.14, 0.82, 10.88], [-3.51, -2.38, 12.86], [-7.89, -5.56, 12.86], [-10.15, 0.0, 12.87], [-5.77, 3.35, 12.89], [-6.84, 0.03, 14.78], [-6.81, -2.35, 14.81], [-9.08, 0.86, 14.82], [-4.58, -3.18, 14.85], [-10.26, 0.14, 16.74], [-5.65, 3.21, 16.75], [-3.4, -2.35, 16.76], [-8.0, -5.6, 16.76], [-6.89, -2.38, 18.75], [-9.04, 0.86, 18.76], [-6.77, 0.0, 18.76], [-4.62, -3.07, 18.78], [-10.22, 0.03, 20.67], [-3.44, -2.35, 20.7], [-7.93, -5.56, 20.71], [-5.73, 3.24, 20.74], [-6.88, 0.14, 22.63], [-4.51, -3.21, 22.64], [-6.78, -2.35, 22.65], [-9.15, 0.83, 22.65], [-3.41, -2.31, 24.56], [-7.88, -5.6, 24.63], [-10.21, -0.13, 24.54], [-5.7, 3.36, 24.72], [-6.93, 0.09, 26.58], [-6.76, -2.29, 26.44], [-9.13, 0.92, 26.37], [-4.52, -3.13, 26.41], [-10.07, 1.24, 28.48], [-1.46, -0.92, 28.52], [-4.12, -2.38, 28.69], [-12.34, -0.11, 28.62], [-3.6, 3.31, 47.06], [-4.72, 1.97, 44.81], [-2.96, 1.78, 43.71], [-3.65, 3.34, 42.42], [-4.73, 1.98, 41.12], [-2.97, 1.8, 40.02], [-3.67, 3.36, 37.72], [-2.97, 1.8, 35.43], [-4.73, 1.98, 34.34], [-3.65, 3.35, 33.03], [-2.96, 1.77, 31.81], [-4.7, 1.92, 30.63], [-6.46, 2.14, 47.06], [-7.58, 0.8, 44.81], [-5.82, 0.62, 43.71], [-6.51, 2.18, 42.42], [-7.6, 0.82, 41.12], [-5.83, 0.63, 40.02], [-6.53, 2.19, 37.72], [-5.83, 0.63, 35.43], [-7.6, 0.82, 34.33], [-6.5, 2.18, 33.03], [-5.82, 0.62, 31.78], [-7.59, 0.8, 30.67], [-9.32, 0.97, 47.06], [-10.45, -0.36, 44.81], [-8.68, -0.55, 43.71], [-9.37, 1.01, 42.42], [-10.46, -0.35, 41.12], [-8.69, -0.54, 40.02], [-9.39, 1.02, 37.72], [-8.69, -0.54, 35.43], [-10.45, -0.35, 34.34], [-9.38, 1.01, 33.02], [-8.7, -0.55, 31.72], [-10.45, -0.41, 30.57], [-1.13, 1.56, 47.06], [-2.26, 0.22, 44.81], [-0.49, 0.03, 43.71], [-1.18, 1.59, 42.42], [-2.27, 0.23, 41.12], [-0.51, 0.05, 40.02], [-1.2, 1.61, 37.72], [-0.51, 0.04, 35.43], [-2.27, 0.22, 34.35], [-1.17, 1.59, 33.06], [-0.45, 0.03, 31.75], [-2.24, 0.2, 30.79], [-4.0, 0.39, 47.06], [-5.12, -0.95, 44.81], [-3.36, -1.14, 43.71], [-4.04, 0.43, 42.42], [-5.13, -0.93, 41.12], [-3.37, -1.12, 40.02], [-4.07, 0.44, 37.72], [-3.37, -1.12, 35.43], [-5.14, -0.94, 34.34], [-4.06, 0.41, 33.06], [-3.38, -1.16, 31.75], [-5.12, -0.92, 30.59], [-6.86, -0.78, 47.06], [-7.98, -2.11, 44.81], [-6.22, -2.3, 43.71], [-6.91, -0.74, 42.42], [-7.99, -2.1, 41.12], [-6.23, -2.29, 40.02], [-6.93, -0.73, 37.72], [-6.23, -2.29, 35.43], [-7.99, -2.11, 34.34], [-6.91, -0.74, 33.03], [-6.21, -2.27, 31.7], [-8.03, -2.15, 30.7], [-9.72, -1.95, 47.06], [-10.84, -3.28, 44.81], [-9.08, -3.47, 43.71], [-9.77, -1.91, 42.42], [-10.86, -3.27, 41.12], [-9.09, -3.46, 40.02], [-9.79, -1.89, 37.72], [-9.09, -3.46, 35.43], [-10.85, -3.27, 34.34], [-9.78, -1.9, 33.04], [-9.09, -3.48, 31.76], [-10.83, -3.32, 30.65], [-12.18, -0.2, 47.06], [-4.32, 4.89, 44.81], [-11.54, -1.72, 43.71], [-12.23, -0.16, 42.42], [-4.33, 4.9, 41.12], [-11.55, -1.7, 40.02], [-12.25, -0.14, 37.72], [-11.55, -1.71, 35.43], [-4.33, 4.9, 34.34], [-12.21, -0.15, 33.03], [-11.54, -1.73, 31.7], [-4.33, 4.91, 30.63], [-6.06, 5.06, 47.06], [-7.19, 3.72, 44.81], [-5.42, 3.53, 43.71], [-6.11, 5.1, 42.42], [-7.2, 3.74, 41.12], [-5.43, 3.55, 40.02], [-6.13, 5.11, 37.72], [-5.43, 3.55, 35.43], [-7.2, 3.73, 34.34], [-6.09, 5.08, 33.05], [-5.39, 3.51, 31.7], [-7.16, 3.75, 30.64], [-4.39, -2.53, 47.06], [-5.52, -3.87, 44.81], [-8.28, 2.37, 43.71], [-4.44, -2.49, 42.42], [-5.53, -3.85, 41.12], [-8.29, 2.38, 40.02], [-4.47, -2.48, 37.72], [-8.29, 2.38, 35.43], [-5.53, -3.86, 34.33], [-4.45, -2.5, 33.03], [-8.27, 2.38, 31.71], [-5.5, -3.81, 30.61], [-7.26, -3.7, 47.06], [-8.38, -5.03, 44.81], [-11.14, 1.2, 43.71], [-7.31, -3.66, 42.42], [-8.39, -5.02, 41.12], [-11.15, 1.21, 40.02], [-7.33, -3.65, 37.72], [-11.15, 1.21, 35.43], [-8.38, -5.02, 34.34], [-7.29, -3.67, 33.03], [-11.14, 1.19, 31.68], [-8.37, -5.03, 30.61]], "relaxed_positions_A": [[-4.69, 3.98, 6.79], [-2.41, 0.84, 6.7], [-0.51, -0.23, 7.59], [-2.7, 3.0, 7.46], [-3.35, 0.12, 8.79], [-10.21, -2.31, 8.9], [-5.67, 0.87, 8.93], [-7.95, -3.13, 8.87], [-9.09, -6.27, 10.84], [-2.28, 3.2, 10.86], [-4.57, 4.08, 10.86], [-2.38, 0.82, 10.88], [-10.27, -2.38, 12.86], [-5.66, 0.86, 12.86], [-3.39, 0.0, 12.87], [-8.0, -3.07, 12.89], [-0.09, 0.03, 14.78], [-4.59, 4.08, 14.81], [-2.32, 0.86, 14.82], [-2.35, 3.24, 14.85], [-3.51, 0.14, 16.74], [-7.88, -3.21, 16.75], [-10.15, -2.35, 16.76], [-5.77, 0.83, 16.76], [-4.66, 4.04, 18.75], [-2.28, 0.86, 18.76], [-0.01, 0.0, 18.76], [-2.39, 3.35, 18.78], [-3.46, 0.03, 20.67], [-10.19, -2.35, 20.7], [-5.7, 0.86, 20.71], [-7.96, -3.18, 20.74], [-0.13, 0.14, 22.63], [-2.28, 3.21, 22.64], [-4.55, 4.07, 22.65], [-2.4, 0.83, 22.65], [-10.33, -2.43, 24.73], [-5.7, 0.88, 24.68], [-3.46, 0.12, 24.66], [-8.05, -3.07, 24.66], [-4.6, 6.22, 26.48], [-4.65, 3.84, 26.73], [-2.28, 0.66, 26.67], [-11.19, -3.31, 26.84], [-2.83, 1.69, 28.77], [-7.33, -3.45, 28.51], [-9.52, -2.19, 28.7], [-6.06, 0.74, 28.73], [-6.92, -2.44, 6.79], [-9.17, 0.84, 6.7], [-7.26, -0.23, 7.59], [-4.93, -3.42, 7.46], [-10.11, 0.12, 8.79], [-3.46, -2.31, 8.9], [-7.9, -5.55, 8.93], [-5.72, 3.29, 8.87], [-6.86, 0.15, 10.84], [-4.51, -3.22, 10.86], [-6.8, -2.35, 10.86], [-9.14, 0.82, 10.88], [-3.51, -2.38, 12.86], [-7.89, -5.56, 12.86], [-10.15, 0.0, 12.87], [-5.77, 3.35, 12.89], [-6.84, 0.03, 14.78], [-6.81, -2.35, 14.81], [-9.08, 0.86, 14.82], [-4.58, -3.18, 14.85], [-10.26, 0.14, 16.74], [-5.65, 3.21, 16.75], [-3.4, -2.35, 16.76], [-8.0, -5.6, 16.76], [-6.89, -2.38, 18.75], [-9.04, 0.86, 18.76], [-6.77, 0.0, 18.76], [-4.62, -3.07, 18.78], [-10.22, 0.03, 20.67], [-3.44, -2.35, 20.7], [-7.93, -5.56, 20.71], [-5.73, 3.24, 20.74], [-6.88, 0.14, 22.63], [-4.51, -3.21, 22.64], [-6.78, -2.35, 22.65], [-9.15, 0.83, 22.65], [-3.44, -2.26, 24.55], [-7.9, -5.59, 24.66], [-10.23, -0.08, 24.57], [-5.75, 3.38, 24.69], [-6.92, 0.07, 26.59], [-6.75, -2.32, 26.47], [-9.13, 0.92, 26.43], [-4.5, -3.15, 26.4], [-10.12, 1.22, 28.53], [-1.51, -1.38, 28.54], [-4.09, -2.37, 28.71], [-12.39, -0.12, 28.67], [-3.55, 3.3, 47.09], [-4.68, 1.97, 44.84], [-2.91, 1.78, 43.73], [-3.6, 3.34, 42.44], [-4.69, 1.98, 41.14], [-2.93, 1.79, 40.04], [-3.62, 3.36, 37.75], [-2.93, 1.79, 35.45], [-4.69, 1.97, 34.36], [-3.6, 3.34, 33.06], [-2.92, 1.76, 31.81], [-4.66, 1.91, 30.68], [-6.42, 2.13, 47.09], [-7.54, 0.8, 44.84], [-5.78, 0.61, 43.73], [-6.47, 2.17, 42.44], [-7.55, 0.81, 41.14], [-5.79, 0.63, 40.04], [-6.49, 2.19, 37.75], [-5.79, 0.62, 35.45], [-7.56, 0.81, 34.36], [-6.46, 2.17, 33.07], [-5.79, 0.61, 31.81], [-7.54, 0.79, 30.72], [-9.28, 0.97, 47.09], [-10.4, -0.37, 44.84], [-8.64, -0.56, 43.73], [-9.33, 1.01, 42.44], [-10.41, -0.36, 41.14], [-8.65, -0.54, 40.04], [-9.35, 1.02, 37.75], [-8.65, -0.54, 35.45], [-10.42, -0.36, 34.36], [-9.34, 1.0, 33.05], [-8.65, -0.56, 31.75], [-10.42, -0.42, 30.64], [-1.09, 1.55, 47.09], [-2.22, 0.22, 44.84], [-0.45, 0.03, 43.73], [-1.14, 1.59, 42.44], [-2.23, 0.23, 41.14], [-0.46, 0.04, 40.04], [-1.16, 1.6, 37.75], [-0.46, 0.04, 35.45], [-2.23, 0.22, 34.36], [-1.14, 1.58, 33.08], [-0.43, 0.02, 31.76], [-2.19, 0.19, 30.73], [-3.95, 0.38, 47.09], [-5.08, -0.95, 44.84], [-3.31, -1.14, 43.73], [-4.0, 0.42, 42.44], [-5.09, -0.94, 41.14], [-3.33, -1.13, 40.04], [-4.02, 0.44, 37.75], [-3.33, -1.13, 35.45], [-5.09, -0.94, 34.36], [-4.0, 0.41, 33.07], [-3.32, -1.15, 31.77], [-5.07, -0.92, 30.63], [-6.81, -0.78, 47.09], [-7.94, -2.12, 44.84], [-6.17, -2.31, 43.73], [-6.86, -0.75, 42.44], [-7.95, -2.11, 41.14], [-6.19, -2.29, 40.04], [-6.89, -0.73, 37.75], [-6.19, -2.29, 35.45], [-7.95, -2.11, 34.36], [-6.86, -0.75, 33.07], [-6.17, -2.28, 31.74], [-7.97, -2.15, 30.73], [-9.68, -1.95, 47.09], [-10.8, -3.29, 44.84], [-9.04, -3.47, 43.73], [-9.73, -1.91, 42.44], [-10.81, -3.27, 41.14], [-9.05, -3.46, 40.04], [-9.75, -1.9, 37.75], [-9.05, -3.46, 35.45], [-10.81, -3.28, 34.36], [-9.74, -1.92, 33.07], [-9.04, -3.47, 31.79], [-10.8, -3.31, 30.71], [-12.14, -0.2, 47.09], [-4.28, 4.89, 44.84], [-11.5, -1.72, 43.73], [-12.19, -0.16, 42.44], [-4.29, 4.9, 41.14], [-11.51, -1.71, 40.04], [-12.21, -0.15, 37.75], [-11.51, -1.71, 35.45], [-4.29, 4.89, 34.35], [-12.18, -0.17, 33.06], [-11.51, -1.73, 31.75], [-4.3, 4.88, 30.66], [-6.02, 5.05, 47.09], [-7.14, 3.72, 44.84], [-5.38, 3.53, 43.73], [-6.07, 5.09, 42.44], [-7.15, 3.73, 41.14], [-5.39, 3.54, 40.04], [-6.09, 5.11, 37.75], [-5.39, 3.54, 35.45], [-7.15, 3.72, 34.36], [-6.05, 5.08, 33.07], [-5.36, 3.51, 31.74], [-7.13, 3.74, 30.68], [-4.35, -2.54, 47.09], [-5.48, -3.87, 44.84], [-8.24, 2.36, 43.73], [-4.4, -2.5, 42.44], [-5.49, -3.86, 41.14], [-8.25, 2.38, 40.04], [-4.42, -2.48, 37.75], [-8.25, 2.38, 35.45], [-5.49, -3.86, 34.36], [-4.41, -2.5, 33.06], [-8.23, 2.37, 31.75], [-5.46, -3.82, 30.66], [-7.21, -3.7, 47.09], [-8.34, -5.04, 44.84], [-11.1, 1.2, 43.73], [-7.26, -3.66, 42.44], [-8.35, -5.03, 41.14], [-11.11, 1.21, 40.04], [-7.28, -3.65, 37.75], [-11.11, 1.21, 35.45], [-8.35, -5.03, 34.36], [-7.25, -3.67, 33.07], [-11.1, 1.19, 31.73], [-8.32, -5.02, 30.67]], "largest_force_eV_per_A": 0.049}, "notes_on_the_results": {"warnings": ["The Fermi level has reached r²SCAN's own conduction band, whose carriers hold it back, so the barriers are less sure. The edges are read just behind the relaxed atoms.", "A negative barrier's size isn't reliable, since the edges were corrected after the charge had settled, and the k-mesh misses the band's extremum. It means that there is little or no barrier, and that the other is about the gap.", "The joined cell has rearranged, moving an atom of Cu in Cu₂GeSe₃ by 1.9 Å, and another search could end elsewhere.", "The crystals have begun to react or mix, and the values include that. These atoms have lost at least half of their shortest bonds to their own crystal, and are bonded to the other: 1 Ge of Cu₂GeSe₃ (from Se to Ti) and 1 Se of Cu₂GeSe₃ (from Cu to Ti)."]}, "run_times": ["structure search with the learned potential PET-MAD and D3 (228 atoms): 253 s on 16 vCPUs (Intel Xeon).", "r²SCAN+rVV10 potentials and edges of a bulk crystal in our DFT code (12 atoms): 21 s on 16 vCPUs (AMD EPYC).", "HSE06 band edges of a bulk crystal in our DFT code (12 atoms): 28 s on 16 vCPUs (AMD EPYC).", "r²SCAN+rVV10 relaxation of a slab in our DFT code, 3 runs (96 to 228 atoms): 184 to 1,574 s each on 16 vCPUs (Intel Xeon).", "r²SCAN+rVV10 single point of a slab in our DFT code (228 atoms): 700 s on 60 vCPUs (Intel Xeon).", "r²SCAN+rVV10 single point of a slab in our DFT code, 2 runs (96 to 132 atoms): 255 to 258 s each on 16 vCPUs (Intel Xeon)."]}